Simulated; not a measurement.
{"material": "P6/mmm YSi₂(10-11) on 4H SiC(11-20)", "family": "metals on semiconductors and insulators", "design": {"substrate": "SiC 4H", "film": "YSi2 P6/mmm", "fit": 1}, "method": "One abrupt interface between two stoichiometric slabs in vacuum, at 0 K, with the film strained to the substrate. Indices are on the axes of each space group's standard setting. Each crystal was relaxed beforehand in r²SCAN+rVV10 in VASP. The learned potential PET-MAD ranked its faces and endings, and with D3 chose the arrangement, and but for magnetic metals and some other magnets set the film's thinning and inner displacements and each slab's far face, which DFT holds as they are. r²SCAN+rVV10 in our DFT code (PAW, 480 eV, dipole correction) relaxed up to 6 Å on each side of the interface, and the same atoms of each slab alone, for up to three pairs of endings. The values are those of the pair with the highest work of separation less the cost of its two cuts, which is the potential's less what the bare slabs gain in DFT. Band edges are those of the unstrained bulk crystals in HSE06, plus any spin–orbit shift from r²SCAN in VASP, lined up by the atoms' potentials in each slab's middle, and followed to the interface along any field there.", "check_against_measurements": {"summary": "The barriers were compared with published measurements on 249 pairs, whatever face was measured and with a pair's two barriers related by its measured gap, and were 0.45 eV off for electrons and 0.53 for holes (root mean square), with the largest misses on wide gaps. Their differences between two substrates under one metal beat predicting none, though for electrons only narrowly without the gaps of over 5 eV, but those between two metals on one substrate didn't: they were 0.44 eV off against 0.38, though 70% of those measured at 0.2 eV or more had the right sign. The works were compared with those of 62 pairs, mostly from liquid drops on ceramics or glass and then raised by 28% (the median by which the solid metals' calculated surface energies exceed their liquids' measured surface tensions), and were 0.76 J/m² too high on average, most of all on nitrides, SiC and diamond, and their differences were worse than predicting none (1.04 against 0.54 J/m²). The dipole is unchecked. Where two metals' barriers were calculated to differ by 0.65 eV or more, the measured difference was typically a third of that, so a ranking of metals is the calculation's, and may not hold in real contacts. The 25 electron barriers that were calculated at 0.6 eV or less, with 1.5 eV or more for holes, were 0.5 eV too low on average. About a fifth of the library was added after this comparison: most of its magnets, ordered alloys and semimetals, every crystal of over 24 atoms, and those with Pr, Nd or a noble gas. Eleven electron barriers with those metals, seven of them Cr's, were then 0.77 eV off, or 0.43 without Cr on BN, which was 2.2 eV too low. Three more were stopped unfinished.", "properties": {"electron barrier": {"bar": "missed, with an error in a change of substrate of 0.63 eV, against a bar of 0.40 and 1.31 for predicting no change", "least_change_taken_as_resolved": "0.65 eV"}, "hole barrier": {"bar": "missed, with an error in a change of substrate of 0.80 eV, against a bar of 0.40 and 1.71 for predicting no change", "least_change_taken_as_resolved": "0.8 eV"}}, "failed": {"a barrier's change between two metals on one substrate": "an error of 0.44 eV, against a bar of 0.40 and 0.38 for predicting no change", "work of separation": "an error in a change of 1.04 J/m², against a bar of 0.45 and 0.54 for predicting no change"}}, "known_limit": "Against measurements of liquid metals on crystals with a gap, this method's works of separation did worse than predicting no change. They are those of ideal, clean faces, and can be many times the measured ones, above all on diamond, SiC and nitrides.", "warnings": ["Nothing tests how far the two crystals would react in time, or whether this interface could be grown. Other faces, endings or oxygen contents can give very different values."], "caution": "Some of these results are doubtful; see the notes after them.", "substrate": {"formula": "SiC", "space_group": "P6_3mc (4H)", "lattice_lengths_A": [3.074, 3.074, 10.063], "face": "(11-20)", "cells_in_the_ending": 1, "outer_planes_before_relaxing": "Si₄C₄, Si₄C₄ at 1.5 Å", "on_the_relaxed_bare_face": "each element's outermost atom lies at a depth of 0.0 Å for C and 0.2 Å for Si", "hse06_gap_eV": 3.14, "r2scan_rvv10_gap_without_spin_orbit_coupling_eV": 2.57, "spin_orbit_coupling_included": false, "bare_ionisation_energy_eV": 6.57, "bare_electron_affinity_eV": 3.43}, "film": {"formula": "YSi2", "space_group": "P6/mmm", "lattice_lengths_A": [4.067, 4.067, 3.975], "face": "(10-11)", "cells_in_the_ending": 1, "outer_planes_before_relaxing": "Si, Y at 0.4 Å, Si at 0.9 Å, Si at 2.6 Å", "on_the_relaxed_bare_face": "each element's outermost atom lies at a depth of 0.0 Å for Si and 0.7 Å for Y", "note": "The lattice lengths are the unstrained crystal's, and the bare levels the strained film's.", "bare_work_function_eV": 4.11}, "fit": "5 cells of YSi₂(10-11) on 2 of SiC(11-20), with [10-1-2] along [1-100], in 107.2 Å² and 267 atoms; the film is strained by +0.2% and −1.0% in the plane and +0.8% along its normal", "values": {"electron_barrier_eV": 1.5, "hole_barrier_eV": 1.65, "work_of_separation_J_per_m2": 2.09, "shortest_distance_across_A": 1.89, "interface_dipole_eV": -0.82}, "standard_errors": {}, "definitions": {"electron_barrier_eV": "The substrate's conduction edge less the Fermi level.", "hole_barrier_eV": "The Fermi level less the substrate's valence edge.", "work_of_separation_J_per_m2": "The energy to part the interface into two relaxed slabs, with the film still strained.", "shortest_distance_across_A": "The shortest distance between an atom of the substrate and one of the film.", "interface_dipole_eV": "How far joining raises the film's levels against the substrate's, from where a common vacuum level puts them."}, "search": ["the learned potential PET-MAD, with D3's dispersion, relaxed 32 placings, and has a work of separation of 2.09 J/m² for this one", "SiC ends, before relaxing and in one cell of its face, in Si₄C₄, Si₄C₄ at 1.5 Å", "YSi₂ ends, before relaxing and in one cell of its face, in Si, Y at 0.4 Å, Si at 0.9 Å, Si at 2.6 Å"], "other_endings": [], "bonding": "shortest distance across 1.89 Å (Si–C, the film's atom first); contacts within 1.17 times their covalent radii and 0.7 Å of both atoms' shortest: Si–C 3.7 per nm² at 1.89–2.05 Å, Si–Si 4.7 per nm² at 2.38–2.58 Å, Y–C 3.7 per nm² at 2.43–2.95 Å, Y–Si 5.6 per nm² at 2.85–3.14 Å", "structure": {"cell_A": [[-10.649, 0.0, 0.0], [-5.324, -10.063, 0.0], [0.0, 0.0, 44.8]], "symbols": "Si Si Si Si C C C C Si Si Si Si C C C C Si Si Si Si C C C C Si Si Si Si C C C C Si Si Si Si C C C C Si Si Si Si C C C C Si Si Si Si C C C C Si Si Si Si C C C C Si Si Si Si C C C C Si Si Si Si C C C C Si Si Si Si C C C C Si Si Si Si C C C C Si Si Si Si C C C C Si Si Si Si C C C C Si Si Si Si C C C C Si Si Si Si C C C C Si Si Si Si C C C C Si Si Si Si C C C C Si Si Si Si C C C C Si Si Si Si C C C C Si Si Si Si C C C C Si Si Si Si C C C C Si Si Si Si C C C C Si Si Si Si C C C C Si Y Si Si Y Si Si Y Si Si Y Si Si Y Si Si Y Si Si Y Si Si Y Si Si Y Si Si Y Si Si Y Si Si Y Si Si Y Si Si Y Si Si Y Si Si Y Si Si Y Si Si Y Si Si Y Si Si Y Si Si Y Si Si Y Si Si Y Si Si Y Si Si Y Si", "substrate_atoms": 192, "positions_from_the_learned_potential_A": [[-13.12, -9.94, 7.44], [-8.18, -4.91, 7.45], [-9.57, -7.44, 7.47], [-6.41, -2.41, 7.47], [-8.0, -8.21, 7.2], [-7.97, -3.18, 7.21], [-9.75, -5.71, 7.28], [-6.23, -0.68, 7.28], [-10.63, -0.01, 8.72], [-10.67, -5.04, 8.72], [-7.1, -7.55, 8.69], [-8.87, -2.52, 8.69], [-10.67, -8.2, 8.74], [-10.63, -3.16, 8.74], [-7.1, -5.68, 8.74], [-8.88, -0.64, 8.74], [-7.98, -0.0, 10.3], [-8.0, -5.03, 10.3], [-9.76, -7.54, 10.31], [-6.21, -2.51, 10.31], [-7.98, -8.18, 10.28], [-7.99, -3.14, 10.28], [-9.78, -5.65, 10.29], [-6.2, -0.62, 10.29], [-10.65, -0.0, 11.83], [-10.65, -5.04, 11.83], [-7.1, -7.55, 11.82], [-8.87, -2.52, 11.82], [-10.65, -8.18, 11.83], [-10.65, -3.15, 11.83], [-7.1, -5.66, 11.83], [-8.87, -0.63, 11.83], [-7.99, -0.0, 13.36], [-7.99, -5.03, 13.36], [-9.76, -7.55, 13.36], [-6.21, -2.52, 13.36], [-7.99, -8.18, 13.36], [-7.99, -3.15, 13.36], [-9.76, -5.66, 13.36], [-6.21, -0.62, 13.36], [-10.65, -0.0, 14.9], [-10.65, -5.03, 14.9], [-7.1, -7.55, 14.9], [-8.87, -2.52, 14.9], [-10.65, -8.18, 14.9], [-10.65, -3.15, 14.9], [-7.1, -5.66, 14.9], [-8.87, -0.62, 14.9], [-7.99, -0.0, 16.44], [-7.99, -5.03, 16.44], [-9.76, -7.55, 16.44], [-6.21, -2.52, 16.44], [-7.99, -8.18, 16.44], [-7.99, -3.15, 16.44], [-9.76, -5.66, 16.44], [-6.21, -0.62, 16.44], [-10.65, -0.0, 17.97], [-10.65, -5.03, 17.97], [-7.1, -7.55, 17.97], [-8.87, -2.52, 17.97], [-10.65, -8.18, 17.97], [-10.65, -3.15, 17.97], [-7.1, -5.66, 17.97], [-8.87, -0.62, 17.97], [-7.99, -0.01, 19.5], [-7.99, -5.03, 19.51], [-9.76, -7.54, 19.5], [-6.21, -2.52, 19.52], [-7.99, -8.18, 19.5], [-7.98, -3.15, 19.51], [-9.76, -5.65, 19.51], [-6.21, -0.63, 19.5], [-0.02, -0.01, 21.05], [-10.65, -5.02, 21.04], [-7.09, -7.55, 21.03], [-8.86, -2.53, 21.05], [-10.64, -8.17, 21.04], [-10.64, -3.14, 21.07], [-7.1, -5.66, 21.04], [-8.89, -0.64, 21.03], [-7.98, -0.01, 22.53], [-7.98, -5.04, 22.59], [-9.75, -7.52, 22.58], [-6.17, -2.53, 22.65], [-7.99, -8.17, 22.55], [-7.94, -3.16, 22.6], [-9.76, -5.65, 22.59], [-6.23, -0.64, 22.53], [-15.91, -10.06, 24.09], [-10.71, -4.99, 24.1], [-7.07, -7.63, 24.09], [-8.84, -2.52, 24.09], [-10.61, -8.1, 24.09], [-10.59, -3.15, 24.14], [-7.08, -5.69, 24.13], [-8.81, -0.63, 24.1], [-7.8, -9.94, 7.44], [-2.86, -4.91, 7.45], [-4.24, -7.44, 7.47], [-11.73, -2.41, 7.47], [-13.33, -8.21, 7.2], [-2.65, -3.18, 7.21], [-4.42, -5.71, 7.28], [-0.91, -0.68, 7.28], [-5.31, -0.01, 8.72], [-5.35, -5.04, 8.72], [-12.43, -7.55, 8.69], [-3.55, -2.52, 8.69], [-5.35, -8.2, 8.74], [-5.3, -3.16, 8.74], [-12.42, -5.68, 8.74], [-3.56, -0.64, 8.74], [-2.65, -0.0, 10.3], [-2.68, -5.03, 10.3], [-4.44, -7.54, 10.31], [-11.53, -2.51, 10.31], [-13.31, -8.18, 10.28], [-2.67, -3.14, 10.28], [-4.45, -5.65, 10.29], [-0.87, -0.62, 10.29], [-5.32, -0.0, 11.83], [-5.33, -5.04, 11.83], [-12.43, -7.55, 11.82], [-3.55, -2.52, 11.82], [-5.33, -8.18, 11.83], [-5.32, -3.15, 11.83], [-12.43, -5.66, 11.83], [-3.55, -0.63, 11.83], [-2.66, -0.0, 13.36], [-13.31, -5.03, 13.36], [-4.44, -7.55, 13.36], [-11.54, -2.52, 13.36], [-13.31, -8.18, 13.36], [-2.66, -3.15, 13.36], [-4.44, -5.66, 13.36], [-0.89, -0.62, 13.36], [-5.32, -0.0, 14.9], [-5.32, -5.03, 14.9], [-12.42, -7.55, 14.9], [-3.55, -2.52, 14.9], [-5.32, -8.18, 14.9], [-5.32, -3.15, 14.9], [-12.42, -5.66, 14.9], [-3.55, -0.62, 14.9], [-2.66, -0.0, 16.44], [-13.31, -5.03, 16.44], [-4.44, -7.55, 16.44], [-11.54, -2.52, 16.44], [-13.31, -8.18, 16.44], [-2.66, -3.15, 16.44], [-4.44, -5.66, 16.44], [-0.89, -0.62, 16.44], [-5.32, -0.0, 17.97], [-5.32, -5.03, 17.97], [-12.42, -7.55, 17.97], [-3.55, -2.52, 17.97], [-5.32, -8.18, 17.97], [-5.32, -3.15, 17.97], [-12.42, -5.66, 17.97], [-3.55, -0.62, 17.97], [-2.66, -0.0, 19.51], [-2.66, -5.03, 19.5], [-4.44, -7.55, 19.51], [-11.53, -2.52, 19.52], [-13.31, -8.18, 19.51], [-2.66, -3.14, 19.52], [-4.44, -5.66, 19.5], [-0.89, -0.63, 19.51], [-10.64, -10.06, 21.02], [-5.33, -5.03, 21.02], [-12.42, -7.54, 21.03], [-3.54, -2.51, 21.06], [-5.32, -8.19, 21.04], [-5.31, -3.15, 21.06], [-12.42, -5.65, 21.02], [-3.54, -0.62, 21.06], [-8.01, -10.05, 22.61], [-2.68, -5.01, 22.53], [-4.45, -7.59, 22.61], [-11.5, -2.53, 22.65], [-13.32, -8.2, 22.57], [-2.64, -3.12, 22.62], [-4.43, -5.69, 22.52], [-0.91, -0.64, 22.63], [-10.76, -9.91, 24.0], [-5.3, -5.01, 23.99], [-12.32, -7.55, 24.0], [-3.57, -2.46, 24.14], [-5.32, -8.22, 24.11], [-5.26, -3.18, 24.16], [-12.47, -5.7, 24.02], [-3.68, -0.53, 24.17], [-8.61, -6.81, 37.6], [-6.49, -4.8, 36.88], [-9.58, -4.8, 36.82], [-5.56, -6.81, 34.82], [-8.68, -6.81, 34.42], [-6.41, -4.8, 33.97], [-8.01, -4.79, 32.23], [-5.74, -6.8, 31.79], [-8.8, -6.8, 31.34], [-10.39, -6.99, 29.56], [-8.1, -4.75, 29.19], [-5.73, -6.69, 28.82], [-7.29, -6.81, 27.12], [-4.95, -8.31, 26.51], [-7.95, -5.06, 25.72], [-3.29, -4.8, 37.6], [-11.82, -2.79, 36.88], [-4.25, -2.79, 36.82], [-10.89, -4.8, 34.82], [-3.36, -4.79, 34.42], [-11.74, -2.78, 33.97], [-2.68, -2.78, 32.23], [-11.07, -4.79, 31.79], [-3.47, -4.79, 31.34], [-5.09, -4.67, 29.7], [-2.77, -2.74, 29.25], [-11.07, -4.91, 28.75], [-12.76, -4.72, 27.12], [-10.14, -7.06, 26.45], [-2.6, -2.59, 26.27], [-8.61, -2.79, 37.6], [-6.49, -0.77, 36.88], [-9.58, -0.78, 36.82], [-5.56, -2.78, 34.82], [-8.68, -2.78, 34.42], [-6.41, -0.77, 33.97], [-8.01, -0.77, 32.23], [-5.74, -2.78, 31.79], [-8.8, -2.78, 31.34], [-10.41, -2.74, 29.56], [-8.14, -0.81, 29.04], [-5.97, -2.71, 28.76], [-7.59, -2.73, 26.31], [-5.14, -4.5, 26.78], [-7.6, -0.2, 25.51], [-3.29, -0.78, 37.6], [-6.49, -8.82, 36.88], [-9.58, -8.83, 36.82], [-10.89, -0.77, 34.82], [-3.36, -0.77, 34.42], [-6.41, -8.82, 33.97], [-8.01, -8.82, 32.23], [-0.42, -0.77, 31.79], [-3.47, -0.77, 31.34], [-5.03, -0.72, 29.61], [-8.06, -8.85, 29.09], [-0.51, -0.74, 28.41], [-1.18, -0.67, 26.11], [-10.34, -3.22, 26.53], [-8.27, -9.27, 25.55], [-13.94, -8.83, 37.6], [-11.82, -6.81, 36.88], [-4.25, -6.82, 36.82], [-10.89, -8.82, 34.82], [-14.01, -8.82, 34.42], [-11.74, -6.81, 33.97], [-13.33, -6.8, 32.23], [-11.07, -8.82, 31.79], [-14.12, -8.82, 31.34], [-5.03, -8.86, 29.53], [-13.39, -6.83, 29.19], [-11.32, -8.9, 28.45], [-12.84, -8.08, 26.44], [-5.05, -0.98, 26.65], [-13.75, -5.94, 25.41]], "relaxed_positions_A": [[-13.12, -9.94, 7.44], [-8.18, -4.91, 7.45], [-9.57, -7.44, 7.47], [-6.41, -2.41, 7.47], [-8.0, -8.21, 7.2], [-7.97, -3.18, 7.21], [-9.75, -5.71, 7.28], [-6.23, -0.68, 7.28], [-10.63, -0.01, 8.72], [-10.67, -5.04, 8.72], [-7.1, -7.55, 8.69], [-8.87, -2.52, 8.69], [-10.67, -8.2, 8.74], [-10.63, -3.16, 8.74], [-7.1, -5.68, 8.74], [-8.88, -0.64, 8.74], [-7.98, -0.0, 10.3], [-8.0, -5.03, 10.3], [-9.76, -7.54, 10.31], [-6.21, -2.51, 10.31], [-7.98, -8.18, 10.28], [-7.99, -3.14, 10.28], [-9.78, -5.65, 10.29], [-6.2, -0.62, 10.29], [-10.65, -0.0, 11.83], [-10.65, -5.04, 11.83], [-7.1, -7.55, 11.82], [-8.87, -2.52, 11.82], [-10.65, -8.18, 11.83], [-10.65, -3.15, 11.83], [-7.1, -5.66, 11.83], [-8.87, -0.63, 11.83], [-7.99, -0.0, 13.36], [-7.99, -5.03, 13.36], [-9.76, -7.55, 13.36], [-6.21, -2.52, 13.36], [-7.99, -8.18, 13.36], [-7.99, -3.15, 13.36], [-9.76, -5.66, 13.36], [-6.21, -0.62, 13.36], [-10.65, -0.0, 14.9], [-10.65, -5.03, 14.9], [-7.1, -7.55, 14.9], [-8.87, -2.52, 14.9], [-10.65, -8.18, 14.9], [-10.65, -3.15, 14.9], [-7.1, -5.66, 14.9], [-8.87, -0.62, 14.9], [-7.99, -0.0, 16.44], [-7.99, -5.03, 16.44], [-9.76, -7.55, 16.44], [-6.21, -2.52, 16.44], [-7.99, -8.18, 16.44], [-7.99, -3.15, 16.44], [-9.76, -5.66, 16.44], [-6.21, -0.62, 16.44], [-10.65, -0.0, 17.97], [-10.65, -5.03, 17.97], [-7.1, -7.55, 17.97], [-8.87, -2.52, 17.97], [-10.65, -8.18, 17.97], [-10.65, -3.15, 17.97], [-7.1, -5.66, 17.97], [-8.87, -0.62, 17.97], [-7.99, -0.01, 19.51], [-7.99, -5.03, 19.51], [-9.76, -7.55, 19.51], [-6.2, -2.52, 19.52], [-7.98, -8.18, 19.5], [-7.98, -3.15, 19.52], [-9.76, -5.65, 19.51], [-6.21, -0.63, 19.5], [-0.01, -0.01, 21.06], [-10.64, -5.02, 21.06], [-7.09, -7.55, 21.04], [-8.86, -2.53, 21.06], [-10.64, -8.17, 21.04], [-10.64, -3.14, 21.06], [-7.1, -5.66, 21.05], [-8.89, -0.64, 21.04], [-7.98, -0.01, 22.54], [-7.98, -5.04, 22.6], [-9.74, -7.53, 22.59], [-6.17, -2.53, 22.66], [-7.98, -8.18, 22.56], [-7.93, -3.17, 22.61], [-9.76, -5.65, 22.61], [-6.22, -0.64, 22.53], [-15.89, -10.07, 24.11], [-10.71, -5.0, 24.14], [-7.06, -7.63, 24.11], [-8.85, -2.53, 24.11], [-10.61, -8.11, 24.1], [-10.59, -3.16, 24.12], [-7.08, -5.69, 24.15], [-8.79, -0.64, 24.12], [-7.8, -9.94, 7.44], [-2.86, -4.91, 7.45], [-4.24, -7.44, 7.47], [-11.73, -2.41, 7.47], [-13.33, -8.21, 7.2], [-2.65, -3.18, 7.21], [-4.42, -5.71, 7.28], [-0.91, -0.68, 7.28], [-5.31, -0.01, 8.72], [-5.35, -5.04, 8.72], [-12.43, -7.55, 8.69], [-3.55, -2.52, 8.69], [-5.35, -8.2, 8.74], [-5.3, -3.16, 8.74], [-12.42, -5.68, 8.74], [-3.56, -0.64, 8.74], [-2.65, -0.0, 10.3], [-2.68, -5.03, 10.3], [-4.44, -7.54, 10.31], [-11.53, -2.51, 10.31], [-13.31, -8.18, 10.28], [-2.67, -3.14, 10.28], [-4.45, -5.65, 10.29], [-0.87, -0.62, 10.29], [-5.32, -0.0, 11.83], [-5.33, -5.04, 11.83], [-12.43, -7.55, 11.82], [-3.55, -2.52, 11.82], [-5.33, -8.18, 11.83], [-5.32, -3.15, 11.83], [-12.43, -5.66, 11.83], [-3.55, -0.63, 11.83], [-2.66, -0.0, 13.36], [-13.31, -5.03, 13.36], [-4.44, -7.55, 13.36], [-11.54, -2.52, 13.36], [-13.31, -8.18, 13.36], [-2.66, -3.15, 13.36], [-4.44, -5.66, 13.36], [-0.89, -0.62, 13.36], [-5.32, -0.0, 14.9], [-5.32, -5.03, 14.9], [-12.42, -7.55, 14.9], [-3.55, -2.52, 14.9], [-5.32, -8.18, 14.9], [-5.32, -3.15, 14.9], [-12.42, -5.66, 14.9], [-3.55, -0.62, 14.9], [-2.66, -0.0, 16.44], [-13.31, -5.03, 16.44], [-4.44, -7.55, 16.44], [-11.54, -2.52, 16.44], [-13.31, -8.18, 16.44], [-2.66, -3.15, 16.44], [-4.44, -5.66, 16.44], [-0.89, -0.62, 16.44], [-5.32, -0.0, 17.97], [-5.32, -5.03, 17.97], [-12.42, -7.55, 17.97], [-3.55, -2.52, 17.97], [-5.32, -8.18, 17.97], [-5.32, -3.15, 17.97], [-12.42, -5.66, 17.97], [-3.55, -0.62, 17.97], [-2.66, -0.0, 19.51], [-2.66, -5.03, 19.5], [-4.44, -7.55, 19.51], [-11.53, -2.52, 19.52], [-13.31, -8.18, 19.51], [-2.66, -3.15, 19.52], [-4.44, -5.66, 19.5], [-0.89, -0.63, 19.52], [-10.64, -10.06, 21.02], [-5.33, -5.03, 21.02], [-12.42, -7.54, 21.04], [-3.54, -2.51, 21.06], [-5.32, -8.19, 21.05], [-5.31, -3.15, 21.07], [-12.42, -5.65, 21.03], [-3.54, -0.62, 21.06], [-8.0, -10.05, 22.61], [-2.68, -5.01, 22.53], [-4.44, -7.58, 22.61], [-11.51, -2.53, 22.64], [-13.32, -8.21, 22.57], [-2.64, -3.13, 22.61], [-4.43, -5.69, 22.53], [-0.9, -0.64, 22.62], [-10.74, -9.93, 24.01], [-5.29, -5.01, 24.02], [-12.32, -7.55, 24.02], [-3.56, -2.47, 24.14], [-5.3, -8.21, 24.12], [-5.26, -3.17, 24.18], [-12.5, -5.7, 24.02], [-3.65, -0.53, 24.18], [-8.73, -6.78, 37.67], [-6.61, -4.76, 36.95], [-9.69, -4.77, 36.89], [-5.68, -6.77, 34.89], [-8.8, -6.77, 34.49], [-6.53, -4.76, 34.03], [-8.12, -4.75, 32.3], [-5.86, -6.77, 31.86], [-8.92, -6.77, 31.41], [-10.46, -7.02, 29.56], [-8.13, -4.73, 29.29], [-5.76, -6.65, 28.86], [-7.34, -6.8, 27.2], [-5.04, -8.34, 26.54], [-7.92, -5.04, 25.76], [-3.41, -4.76, 37.67], [-11.94, -2.75, 36.95], [-4.37, -2.75, 36.89], [-11.01, -4.76, 34.89], [-3.48, -4.76, 34.49], [-11.85, -2.75, 34.03], [-2.8, -2.74, 32.3], [-11.19, -4.76, 31.86], [-3.59, -4.76, 31.41], [-5.16, -4.59, 29.71], [-2.84, -2.73, 29.3], [-11.04, -4.88, 28.81], [-12.71, -4.77, 27.15], [-10.17, -7.04, 26.45], [-2.6, -2.63, 26.31], [-8.73, -2.75, 37.67], [-6.61, -0.74, 36.95], [-9.69, -0.74, 36.89], [-5.68, -2.75, 34.89], [-8.8, -2.75, 34.49], [-6.53, -0.73, 34.03], [-8.12, -0.73, 32.3], [-5.86, -2.74, 31.86], [-8.92, -2.74, 31.41], [-10.5, -2.69, 29.6], [-8.2, -0.76, 29.26], [-6.04, -2.62, 28.76], [-7.58, -2.72, 26.45], [-5.15, -4.48, 26.82], [-7.59, -0.24, 25.55], [-3.41, -0.74, 37.67], [-6.61, -8.79, 36.95], [-9.69, -8.79, 36.89], [-11.01, -0.73, 34.89], [-3.48, -0.73, 34.49], [-6.53, -8.78, 34.03], [-8.12, -8.78, 32.3], [-0.54, -0.73, 31.86], [-3.59, -0.73, 31.41], [-5.1, -0.64, 29.6], [-8.09, -8.77, 29.26], [-0.6, -0.69, 28.46], [-1.2, -0.7, 26.11], [-10.33, -3.21, 26.53], [-8.27, -9.26, 25.57], [-14.06, -8.79, 37.67], [-11.94, -6.78, 36.95], [-4.37, -6.78, 36.89], [-11.01, -8.79, 34.89], [-14.12, -8.78, 34.49], [-11.85, -6.77, 34.03], [-13.45, -6.77, 32.3], [-11.19, -8.78, 31.86], [-14.24, -8.78, 31.41], [-5.12, -8.83, 29.59], [-13.46, -6.79, 29.3], [-11.46, -8.88, 28.37], [-12.93, -8.05, 26.4], [-5.05, -0.98, 26.62], [-13.76, -5.92, 25.41]], "largest_force_eV_per_A": 0.035}, "notes_on_the_results": {"warnings": ["Alone, the slab of SiC has states deep in its gap, as a face that isn't fully reconstructed does. Its bare levels, the dipole and the work may therefore be far from a real surface's, and so may the line-up where the crystals hardly bond.", "The joined cell has rearranged, moving an atom of Si in YSi₂ by 1.3 Å, and another search could end elsewhere.", "The crystals have begun to react or mix, and the values include that. These atoms have lost at least half of their shortest bonds to their own crystal, and are bonded to the other: 1 Si of YSi₂ (from Si to C)."]}, "run_times": ["structure search with the learned potential PET-MAD and D3 (267 atoms): 819 s on 16 vCPUs (AMD EPYC).", "r²SCAN+rVV10 potentials and edges of a bulk crystal in our DFT code (8 atoms): 9 s on 16 vCPUs (AMD EPYC).", "HSE06 band edges of a bulk crystal in our DFT code (8 atoms): 6 s on 16 vCPUs (AMD EPYC).", "r²SCAN+rVV10 relaxation of a slab in our DFT code, 3 runs (75 to 267 atoms): 36 to 459 s each on 16 vCPUs (AMD EPYC).", "r²SCAN+rVV10 single point of a slab in our DFT code (267 atoms): 295 s on 60 vCPUs (AMD EPYC).", "r²SCAN+rVV10 single point of a slab in our DFT code, 2 runs (75 to 192 atoms): 31 to 222 s each on 16 vCPUs (AMD EPYC, Intel Xeon)."]}